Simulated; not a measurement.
{"film": "amorphous In–Ga–Zn oxide (In:Ga:Zn = 3:2:1)", "defect": "one added F", "series": "Added F atoms in amorphous In–Ga–Zn oxide (In:Ga:Zn = 3:2:1), from site to site", "method": "Plane-wave PAW DFT in our DFT code, at the one k-point (¼, ¼, ¼) and at the film's own fixed lattice. r²SCAN found the structures, with the middle of a smooth cutoff at 330 eV in the searches and then at 540 eV. HSE06, DD-PBE0 and HISS are single points at those structures, at 510 eV. DD-PBE0 has 1/ε∞ = 0.267 of exact exchange, by the film's calculated ε∞, and HISS is a double range-separated hybrid. An even number of electrons was relaxed without spin, and then tested for a lower magnetic state in r²SCAN, but not in the hybrids. \"HSE06, relaxed\" is no single point, but has each structure converged again in HSE06. At each charge DFT relaxed starting structures about the site. Where a first round of those gave a form of the wanted sort, with an even number of electrons, a learned potential proposed more. The lowest form of that sort was taken, which needn't be the lowest in the cell. Where hops were searched, it then settled, step by step, into any lower minimum that it reaches with its charge kept, either over less than 0.2 eV or, if that minimum is no hop away, by a way no higher than its lowest hop. The film wasn't annealed about it. Only the ion F⁻ was searched, between the film's atoms or in the place of an O that it pushes out. The first starts lay within about 3.5 Å of the chosen O, and were followed wherever they relaxed to. A hop moves the defect by over 1.5 Å, or changes which anions are bonded to each other. It keeps its charge all the way, and in r²SCAN has a barrier back of at least 0.15 eV. Ways on which the charge leaves for a band weren't aimed at, and don't count. A move of under 2.5 Å counts only if the ion both loses a metal and gains one. Changing places with an O was hardly searched. A hop may only cross the void that it's in, and leaving that can take several times as much, so the lowest doesn't show how mobile it is. A hop's barrier is r²SCAN's highest saddle over the start, with no zero-point energy or correction for images. Where it has several, those within 0.1 eV of that one were tested too, and some lower ones, as where its prefactor is large. Its rate adds the waiting time over any of them that lengthens the wait by a quarter or more in some method. An untested one may still be the slowest. A rate is along that one way, and counts no time in any minimum but the start. A hop's end may fall further. A single hop may be undone, so these aren't the activation energies of diffusion. Climbing-image nudged elastic bands (NEBs) ran towards the likeliest neighbouring minima. A saddle was sought at each hump, and any that converged was relaxed down both sides, until saddles, or NEBs with no hump, joined the two ends, or a few rounds had run. The lowest hops found are given, with each sort of end in turn. Rates are from harmonic transition-state theory with quantum modes and no thermal expansion, times Skodje and Truhlar's tunnelling factor for a parabolic barrier. A prefactor is one saddle's rate divided by exp(−barrier/kT), so it includes the zero-point energy, which the barrier leaves out. Every method's rate has r²SCAN's prefactor, in which any other mode within 15 cm⁻¹ of zero counts as 15. The modes are the whole cell's, at the lower cutoff. Structures and charges are r²SCAN's. A way that was still unjoined after a few rounds of NEBs was dropped, unless those put it under every joined hop, in which case more were run. In, Ga and Zn count as bonded to O, F or N within 2.65, 2.35 and 2.5 Å, and to Cl within 0.35 more. Two anions are bonded within 2.1 Å, or 2.3 with Cl. A metal's count of O leaves out an added O₂. Its bond to O is broken or made if it passes that length by 0.15 Å on both sides.", "film's_making": "The film is modelled by 8 cubic, periodic and stoichiometric cells of 174 atoms, with no surface and no hydrogen of their own. A learned potential cooled each from a melt, at 10 K/ps from 1,900 to 700 K, at no pressure. r²SCAN relaxed the cells to zero pressure, though a cube keeps a shear stress of about 1 GPa, and aged them: it put a vacancy (neutral, and +2) or a proton at each O, or a hydride beside each metal atom, relaxed, undid that and relaxed again, and kept any form that was over 0.04 eV lower with no O–O or metal–metal bond. A wider search can still find lower ones. A sputtered or ALD film isn't made so, and its structure may differ.", "known_errors": "At 14 sites of seven such defects in two compositions, r²SCAN's search was repeated with about twice the starts and paths. Two, of F and Cl in an O's place, found lower starts and hadn't ended. Of the others' 14 lowest barriers, eight stayed within 0.05 eV, and six fell, by 3 to 23%, so a lower hop is often missed. Converged again in cells four times as large, in r²SCAN at the lower cutoff, 13 barriers moved by 0.06 eV (root mean square; 4% of their mean), and one of them by about 20%. Another, which moves 26 atoms, didn't converge there. At the same structures, 94 r²SCAN barriers, none of them O₂'s, differed in VASP by 0.05 eV (root mean square; 4% of their mean), and the oxide ion's by 9%. Against the RPA at the same structures, 131 barriers of F, Cl, N₂ and the oxide ion differed by 8% in r²SCAN, 4% in HSE06, 5% in DD-PBE0 and 14% in HISS (root mean squares, over their mean of 1.3 eV). These defects' prefactors weren't tested, and nor was the harmonic approximation.", "lab_check": "We know of no measured barrier or rate that is surely this defect's, so these values are unchecked.", "cell": {"atoms": "In36 Ga24 Zn12 O102", "side_Å": 13.08, "film's_density_g/cm³": 6.15}, "site": "cell 8, site 126, an O that was chosen at random, apart from its cell's others", "charges": [{"charge": "−1", "start": {"it_is": "a fluoride ion", "its_anions": [{"atom": "F", "its_metals_(and_how_many_O_each_has)": "In at 2.18 Å (5 O), In at 2.38 Å (6 O)", "Bader_charge_e": -0.82}]}, "search": "21 relaxations at neighbouring places, 34 NEBs and 21 saddles, some of which may be the same", "hops": [{"hop": "F moves to another place", "its_move_Å": 3.73, "its_metals": {"kept": "none", "lost": "In2", "gained": "Ga2"}, "saddles_on_the_way": 1, "film's_change": {"furthest_move": "F by 3.73 Å", "move_over_0.5_Å": "1 F and 1 In", "bonds_made": "1 In–O"}, "saddle": {"its_unstable_mode_moves_most": "F", "its_anions": [{"atom": "F", "its_metals_(and_how_many_O_each_has)": "Ga at 2.05 Å (4 O), In at 2.12 Å (6 O)", "Bader_charge_e": -0.8}], "atoms_within_3.5_Å_of_the_moving_F_xyz": "F 0.00 0.00 0.00; Ga -0.04 2.00 -0.42; In 1.03 -0.22 1.85; O -1.53 1.25 -1.32; O 0.14 1.87 1.48; O 0.95 -2.16 0.52; O -1.67 -1.48 -1.18; In -2.71 -0.18 0.13; O 2.69 0.24 0.50; O 1.46 1.81 -1.66; Ga -0.52 -2.90 -0.57; Ga -1.49 -0.29 -2.60; Ga 2.48 -1.71 -0.51; O 1.95 -1.20 -2.22; O -0.65 -0.19 3.42", "imaginary_wavenumber_cm⁻¹": 108}, "end": {"it_is": "a fluoride ion", "its_anions": [{"atom": "F", "its_metals_(and_how_many_O_each_has)": "Ga at 1.95 Å (4 O), Ga at 2.01 Å (4 O)", "Bader_charge_e": -0.8}]}, "end_over_the_start_eV": {"r²SCAN": 0.85, "HSE06": 0.84, "DD-PBE0": 0.86, "HISS": 0.96, "HSE06, relaxed": 0.83}, "barrier_eV": {"r²SCAN": 1.33, "HSE06": 1.33, "DD-PBE0": 1.34, "HISS": 1.4, "HSE06, relaxed": 1.33}, "barrier's_range_across_methods": {"eV": 0.08, "percent_of_their_mean": 6}, "zero-point_change_eV": 0.0, "rates": {"100 °C": {"prefactor_THz": 2.5, "log10_of_the_rate_per_second": {"r²SCAN": -5.5, "HSE06": -5.6, "DD-PBE0": -5.7, "HISS": -6.5, "HSE06, relaxed": -5.5}, "range_in_decades": 1.0}, "250 °C": {"prefactor_THz": 2.6, "log10_of_the_rate_per_second": {"r²SCAN": -0.4, "HSE06": -0.4, "DD-PBE0": -0.5, "HISS": -1.1, "HSE06, relaxed": -0.4}, "range_in_decades": 0.7}, "400 °C": {"prefactor_THz": 2.6, "log10_of_the_rate_per_second": {"r²SCAN": 2.5, "HSE06": 2.4, "DD-PBE0": 2.4, "HISS": 1.9, "HSE06, relaxed": 2.5}, "range_in_decades": 0.6}}}, {"hop": "F moves to another place", "its_move_Å": 3.02, "its_metals": {"kept": "none", "lost": "In2", "gained": "InGa"}, "saddles_on_the_way": 2, "film's_change": {"furthest_move": "F by 3.02 Å", "move_over_0.5_Å": "1 F, 5 O, 1 Ga, 2 In and 1 Zn", "bonds_broken": "5 In–O and 2 Ga–O", "bonds_made": "5 In–O, 1 Ga–O and 1 Zn–O"}, "saddle": {"its_unstable_mode_moves_most": "O", "its_anions": [{"atom": "F", "its_metals_(and_how_many_O_each_has)": "Ga at 2.10 Å (4 O), In at 2.26 Å (5 O), In at 2.32 Å (6 O)", "Bader_charge_e": -0.81}], "moving_O's_metals": "Ga at 1.92 Å (5 O), In at 2.05 Å (5 O), In at 2.43 Å (5 O), In at 2.49 Å (6 O)", "atoms_within_3.5_Å_of_the_moving_O_xyz": "O 0.00 0.00 0.00; Ga 0.71 -1.25 1.27; In -1.79 0.44 0.90; In 1.16 -0.97 -1.90; F 2.26 0.67 -0.80; In 0.55 2.22 -1.01; O 1.62 -2.00 -0.21; O -1.16 -1.61 1.79; O -1.48 2.22 -0.16; O 0.22 0.76 -2.63; O 0.69 0.00 2.79; O -2.48 -1.17 -1.77; In -1.86 0.68 -2.77", "imaginary_wavenumber_cm⁻¹": 87}, "end": {"it_is": "a fluoride ion", "its_anions": [{"atom": "F", "its_metals_(and_how_many_O_each_has)": "Ga at 2.01 Å (4 O), In at 2.20 Å (5 O)", "Bader_charge_e": -0.8}]}, "end_over_the_start_eV": {"r²SCAN": 0.25, "HSE06": 0.29, "DD-PBE0": 0.3, "HISS": 0.36, "HSE06, relaxed": 0.28}, "barrier_eV": {"r²SCAN": 1.41, "HSE06": 1.38, "DD-PBE0": 1.38, "HISS": 1.37, "HSE06, relaxed": 1.38}, "barrier's_range_across_methods": {"eV": 0.04, "percent_of_their_mean": 3}, "zero-point_change_eV": -0.02, "rates": {"100 °C": {"prefactor_THz": 400.0, "log10_of_the_rate_per_second": {"r²SCAN": -4.4, "HSE06": -4.0, "DD-PBE0": -4.0, "HISS": -3.8, "HSE06, relaxed": -4.0}, "range_in_decades": 0.6}, "250 °C": {"prefactor_THz": 430.0, "log10_of_the_rate_per_second": {"r²SCAN": 1.1, "HSE06": 1.3, "DD-PBE0": 1.4, "HISS": 1.5, "HSE06, relaxed": 1.4}, "range_in_decades": 0.4}, "400 °C": {"prefactor_THz": 450.0, "log10_of_the_rate_per_second": {"r²SCAN": 4.1, "HSE06": 4.3, "DD-PBE0": 4.3, "HISS": 4.4, "HSE06, relaxed": 4.3}, "range_in_decades": 0.3}}}], "barriers_of_the_other_hops_that_were_found,_in_r²SCAN_at_the_lower_cutoff_eV": [1.44, 2.16, 2.24, 2.58, 2.73]}], "note_on_the_runs": "A run of rough relaxations has up to four, with the time of all and the steps of the longest.", "run_times": ["rough r²SCAN relaxations of a search, in our DFT code, 6 runs (175 atoms): 305 to 985 s each on 4 vCPUs (AMD EPYC, Intel Xeon).", "rough r²SCAN bands, with their saddles and descents, in our DFT code, 34 runs (175 atoms): 379 to 4,776 s each on 4 vCPUs (AMD EPYC, AMD EPYC 9755, Intel Xeon).", "r²SCAN saddle search and single point, in our DFT code, 2 runs (175 atoms): 314 to 557 s each on 8 vCPUs (AMD EPYC 9755, Intel Xeon).", "single points in HSE06, DD-PBE0, HISS, with the search for lower states, in our DFT code, 4 runs (175 atoms): 43 to 69 s each on one H100.", "HSE06 saddle search and single point, in our DFT code, 2 runs (175 atoms): 31 to 32 s each on one H100.", "r²SCAN relaxation and single point, in our DFT code, 2 runs (175 atoms): 288 to 332 s each on 8 vCPUs (AMD EPYC 9755).", "HSE06 relaxation and single point, in our DFT code, 2 runs (175 atoms): 24 to 44 s each on one H100.", "the whole cell's rough r²SCAN force constants, by finite differences, in our DFT code, 3 runs (175 atoms): 241 to 261 s each on one H100."]}